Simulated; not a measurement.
{"material": "Pnnm CaCl₂(100) on R-3m CuAlO₂(01-12)", "family": "junctions of semiconductors and insulators", "design": {"substrate": "CuAlO2", "film": "CaCl2", "fit": 1}, "method": "One abrupt interface between two stoichiometric slabs in vacuum, at 0 K, with the film strained to the substrate. Indices are on the axes of each space group's standard setting. Each crystal was relaxed beforehand in r²SCAN+rVV10 in VASP. The learned potential PET-MAD ranked its faces and endings, and with D3 chose the arrangement, and but for magnetic metals and some other magnets set the film's thinning and inner displacements and each slab's far face, which DFT holds as they are. r²SCAN+rVV10 in our DFT code (PAW, 480 eV, dipole correction) relaxed up to 6 Å on each side of the interface, and the same atoms of each slab alone, for up to three pairs of endings. The values are those of the pair with the highest work of separation less the cost of its two cuts, which is the potential's less what the bare slabs gain in DFT. Band edges are those of the unstrained bulk crystals in HSE06, plus any spin–orbit shift from r²SCAN in VASP, lined up by the atoms' potentials in each slab's middle, and followed to the interface along any field there.", "check_against_measurements": {"summary": "The valence offsets were compared with published measurements on 103 pairs, whatever face was measured, and the conduction offsets on 40, many of them derived from measured gaps. They were 0.91 and 0.93 eV off (root mean square). Half of the valence offsets were within 0.38 eV, but 19 missed by over 1 eV, and the worst by 3.9 eV. Sorted afterwards, those with a face that is said to be made neutral by a partly filled plane, or with a warning of a field, did no better than predicting no change, and those with a gap of over 6 eV were about 1.2 eV off. The work and the dipole are unchecked. About a fifth of the library was added after this comparison: most of its magnets, ordered alloys and semimetals, every crystal of over 24 atoms, and those with Pr, Nd or a noble gas.", "properties": {"valence offset": {"bar": "missed, with a mean error in a change of 0.92 eV, against a bar of 0.35 and 1.76 for predicting no change", "least_change_taken_as_resolved": "0.95 eV"}, "conduction offset": {"bar": "missed, with a mean error in a change of 0.70 eV, against a bar of 0.35 and 1.42 for predicting no change", "least_change_taken_as_resolved": "0.95 eV"}}}, "known_limit": "Our DFT code often warns that a k-mesh, which is shifted off Γ, lacks the crystal's symmetry. For 107 bulk crystals with that warning, the HSE06 gaps were within 0.1 eV of VASP's. Its effect on the slabs is untested.", "warnings": ["Nothing tests how far the two crystals would react in time, or whether this interface could be grown. Other faces, endings or oxygen contents can give very different values."], "caution": "Some of these results are doubtful; see the notes after them.", "substrate": {"formula": "CuAlO2", "space_group": "R-3m", "lattice_lengths_A": [2.834, 2.834, 16.945], "face": "(01-12)", "cells_in_the_ending": 1, "outer_planes_before_relaxing": "O, CuAl at 0.5 Å, O at 1.0 Å, O at 2.4 Å", "on_the_relaxed_bare_face": "each element's outermost atom lies at a depth of 0.0 Å for O, 0.5 Å for Cu and 0.6 Å for Al", "hse06_gap_eV": 3.5, "r2scan_rvv10_gap_without_spin_orbit_coupling_eV": 2.24, "spin_orbit_coupling_included": true, "bare_ionisation_energy_eV": 5.93, "bare_electron_affinity_eV": 2.43}, "film": {"formula": "CaCl2", "space_group": "Pnnm", "lattice_lengths_A": [6.204, 6.471, 4.142], "face": "(100)", "cells_in_the_ending": 1, "outer_planes_before_relaxing": "Cl, Ca at 1.4 Å, Cl₂ at 3.0 Å (the cut goes through a plane of Cl₂, and leaves it partly filled, with Cl)", "on_the_relaxed_bare_face": "each element's outermost atom lies at a depth of 0.0 Å for Cl and 1.5 Å for Ca", "note": "The lattice lengths are the unstrained crystal's, and the bare levels the strained film's.", "hse06_gap_eV": 7.04, "r2scan_rvv10_gap_without_spin_orbit_coupling_eV": 6.0, "spin_orbit_coupling_included": false, "bare_ionisation_energy_eV": 9.23, "bare_electron_affinity_eV": 2.18}, "fit": "3 cells of CaCl₂(100) on 5 of CuAlO₂(01-12), with [010] along [20-2-1], in 83.3 Å² and 214 atoms; the film is strained by +3.6% and +0.0% in the plane and −2.3% along its normal", "values": {"valence_offset_eV": -2.21, "conduction_offset_eV": 1.34, "work_of_separation_J_per_m2": 0.48, "shortest_distance_across_A": 2.32, "interface_dipole_eV": 1.09, "alignment": "straddling (type I), with the lower conduction edge in CuAlO₂ and the higher valence edge in CuAlO₂"}, "standard_errors": {}, "definitions": {"valence_offset_eV": "The film's valence edge less the substrate's.", "conduction_offset_eV": "The film's conduction edge less the substrate's.", "work_of_separation_J_per_m2": "The energy to part the interface into two relaxed slabs, with the film still strained.", "shortest_distance_across_A": "The shortest distance between an atom of the substrate and one of the film.", "interface_dipole_eV": "How far joining raises the film's levels against the substrate's, from where a common vacuum level puts them."}, "search": ["the learned potential PET-MAD, with D3's dispersion, relaxed 32 placings, and has a work of separation of 0.47 J/m² for this one", "CuAlO₂ ends, before relaxing and in one cell of its face, in O, CuAl at 0.5 Å, O at 1.0 Å, O at 2.4 Å", "CaCl₂ ends, before relaxing and in one cell of its face, in Cl, Ca at 1.4 Å, Cl₂ at 3.0 Å (the cut goes through a plane of Cl₂, and leaves it partly filled, with Cl)"], "other_endings": [], "bonding": "shortest distance across 2.32 Å (Ca–O, the film's atom first); contacts within 1.17 times their covalent radii and 0.7 Å of both atoms' shortest: Ca–O 3.6 per nm² at 2.32–2.43 Å, Cl–Al 2.4 per nm² at 2.38–2.44 Å, Cl–Cu 1.2 per nm² at 2.65 Å, Ca–Cu 2.4 per nm² at 3.04–3.05 Å, Ca–Al 1.2 per nm² at 3.42 Å", "structure": {"cell_A": [[2.834, 5.881, 0.0], [-11.337, 5.881, 0.0], [0.0, 0.0, 50.4]], "symbols": "O Cu Al O O Cu Al O O Cu Al O O Cu Al O O Cu Al O O Cu Al O O Cu Al O O Cu Al O O Cu Al O O Cu Al O O Cu Al O O Cu Al O O Cu Al O O Cu Al O O Cu Al O O Cu Al O O Cu Al O O Cu Al O O Cu Al O O Cu Al O O Cu Al O O Cu Al O O Cu Al O O Cu Al O O Cu Al O O Cu Al O O Cu Al O O Cu Al O O Cu Al O O Cu Al O O Cu Al O O Cu Al O O Cu Al O O Cu Al O O Cu Al O O Cu Al O O Cu Al O O Cu Al O O Cu Al O O Cu Al O Cl Ca Cl Cl Ca Cl Cl Ca Cl Cl Ca Cl Cl Ca Cl Cl Ca Cl Cl Ca Cl Cl Ca Cl Cl Ca Cl Cl Ca Cl Cl Ca Cl Cl Ca Cl Cl Ca Cl Cl Ca Cl Cl Ca Cl Cl Ca Cl Cl Ca Cl Cl Ca Cl", "substrate_atoms": 160, "positions_from_the_learned_potential_A": [[-7.09, 8.7, 6.67], [-7.09, 6.91, 7.16], [-8.5, 9.67, 7.23], [-7.09, 10.97, 7.58], [-8.5, 9.42, 9.07], [-8.5, 7.63, 9.54], [-7.09, 10.59, 9.51], [-8.5, 11.73, 10.02], [-7.09, 10.14, 11.36], [-7.09, 8.35, 11.87], [-8.5, 11.29, 11.87], [-7.09, 6.56, 12.39], [-8.5, 10.82, 13.71], [-8.5, 9.03, 14.23], [-7.09, 6.09, 14.23], [-8.5, 7.24, 14.75], [-9.92, 5.62, 16.07], [-7.09, 9.71, 16.59], [-8.5, 6.77, 16.59], [-7.09, 7.92, 17.11], [-8.5, 6.3, 18.43], [-8.5, 10.4, 18.95], [-7.09, 7.45, 18.95], [-8.5, 8.61, 19.47], [-7.08, 7.0, 20.81], [-9.91, 5.2, 21.32], [-8.49, 8.14, 21.31], [-7.1, 9.29, 21.86], [-8.57, 7.72, 23.19], [-8.53, 5.89, 23.63], [-7.13, 8.91, 23.77], [-8.61, 10.05, 24.12], [-4.25, 8.7, 6.67], [-4.25, 6.91, 7.16], [-5.67, 9.67, 7.23], [-7.09, 5.09, 7.58], [-5.67, 9.42, 9.07], [-5.67, 7.63, 9.54], [-7.09, 4.71, 9.51], [-8.5, 5.85, 10.02], [-7.09, 4.25, 11.36], [-4.25, 8.35, 11.87], [-8.5, 5.41, 11.87], [-4.25, 6.56, 12.39], [-8.5, 4.94, 13.71], [-5.67, 9.03, 14.23], [-4.25, 6.09, 14.23], [-5.67, 7.24, 14.75], [-7.09, 5.62, 16.07], [-7.09, 3.83, 16.59], [-5.67, 6.77, 16.59], [-4.25, 7.92, 17.11], [-5.67, 6.3, 18.43], [-8.5, 4.51, 18.95], [-4.25, 7.45, 18.95], [-5.67, 8.61, 19.48], [-4.26, 7.02, 20.81], [-7.08, 5.22, 21.36], [-5.67, 8.15, 21.37], [-4.25, 9.31, 21.87], [-5.68, 7.71, 23.26], [-5.63, 5.88, 23.72], [-4.22, 8.9, 23.75], [-5.67, 10.01, 24.27], [-4.25, 2.82, 6.67], [-1.42, 6.91, 7.16], [-5.67, 3.79, 7.23], [-4.25, 5.09, 7.58], [-5.67, 3.54, 9.07], [-2.83, 7.63, 9.54], [-4.25, 4.71, 9.51], [-5.67, 5.85, 10.02], [-4.25, 4.25, 11.36], [-4.25, 2.47, 11.87], [-5.67, 5.41, 11.87], [-1.42, 6.56, 12.39], [-5.67, 4.94, 13.71], [-5.67, 3.15, 14.23], [-1.42, 6.09, 14.23], [-2.83, 7.24, 14.75], [-4.25, 5.62, 16.07], [-4.25, 3.83, 16.59], [-2.83, 6.77, 16.59], [-1.42, 7.92, 17.11], [-2.83, 6.3, 18.43], [-5.67, 4.51, 18.95], [-1.42, 7.45, 18.95], [-2.84, 8.61, 19.46], [-1.41, 7.02, 20.79], [-4.26, 5.25, 21.3], [-2.85, 8.15, 21.32], [-4.25, 3.45, 21.74], [-2.78, 7.71, 23.2], [-2.8, 5.88, 23.68], [-4.22, 3.12, 23.55], [-5.59, 4.08, 24.24], [-9.92, 8.7, 6.67], [-9.92, 6.91, 7.16], [-0.0, 3.79, 7.23], [1.42, 5.09, 7.58], [-0.0, 3.54, 9.07], [0.0, 1.75, 9.54], [1.42, 4.71, 9.51], [-0.0, 5.85, 10.02], [1.42, 4.25, 11.36], [-9.92, 8.35, 11.87], [0.0, 5.41, 11.87], [-9.92, 6.56, 12.39], [0.0, 4.94, 13.71], [-0.0, 3.15, 14.23], [-9.92, 6.09, 14.23], [-0.0, 1.36, 14.75], [1.42, 5.62, 16.07], [1.42, 3.83, 16.59], [0.0, 0.89, 16.59], [-9.92, 7.92, 17.11], [-0.0, 0.42, 18.43], [-0.0, 4.51, 18.95], [-9.92, 7.45, 18.95], [-0.0, 2.72, 19.44], [-9.93, 6.98, 20.79], [1.4, 5.23, 21.26], [-0.01, 2.26, 21.27], [1.4, 3.43, 21.72], [-0.02, 1.87, 23.17], [-0.01, 0.04, 23.53], [1.39, 3.09, 23.5], [0.03, 4.06, 24.26], [-1.42, 2.82, 6.67], [-1.42, 1.03, 7.16], [-2.83, 3.79, 7.23], [-1.42, 5.09, 7.58], [-2.84, 3.54, 9.07], [-2.83, 1.75, 9.54], [-1.42, 4.71, 9.51], [-2.83, 5.85, 10.02], [-1.42, 4.25, 11.36], [-1.42, 2.47, 11.87], [-2.83, 5.41, 11.87], [1.42, 6.56, 12.39], [-2.83, 4.94, 13.71], [-2.83, 3.15, 14.23], [1.42, 6.09, 14.23], [0.0, 7.24, 14.75], [-1.42, 5.62, 16.07], [-1.42, 3.83, 16.59], [0.0, 6.77, 16.59], [-1.42, 2.04, 17.11], [-0.0, 6.3, 18.43], [-2.83, 4.51, 18.95], [-1.42, 1.57, 18.95], [-2.83, 2.73, 19.45], [-1.42, 1.13, 20.78], [-1.41, 5.25, 21.3], [-2.83, 2.28, 21.29], [-1.4, 3.46, 21.76], [-2.81, 1.86, 23.13], [-0.06, 5.9, 23.62], [-1.43, 3.13, 23.59], [-2.83, 4.09, 24.21], [0.31, 3.26, 43.73], [-1.29, 4.81, 42.25], [1.16, 4.92, 40.88], [-2.17, 2.9, 40.56], [-0.78, 0.94, 39.17], [-0.32, 6.84, 37.8], [0.15, 2.92, 37.52], [-1.25, 4.87, 36.14], [1.13, 4.86, 34.76], [-2.18, 2.91, 34.48], [-0.78, 0.95, 33.11], [-0.32, 6.84, 31.73], [0.15, 2.92, 31.46], [-1.27, 4.95, 30.01], [1.22, 4.68, 28.73], [-2.19, 3.75, 27.88], [1.5, 4.86, 26.07], [-0.37, 6.84, 26.04], [-3.47, 5.22, 43.73], [-5.06, 6.77, 42.25], [-2.62, 6.88, 40.88], [-5.95, 4.86, 40.56], [-4.56, 2.9, 39.17], [-4.1, 8.8, 37.8], [-3.62, 4.88, 37.52], [-5.03, 6.83, 36.14], [-2.65, 6.82, 34.76], [-5.96, 4.87, 34.48], [-4.56, 2.91, 33.11], [-4.1, 8.8, 31.73], [-3.62, 4.88, 31.46], [-5.0, 6.83, 30.0], [-2.5, 7.25, 29.01], [-6.1, 5.17, 27.95], [-4.58, 3.09, 27.02], [-4.09, 7.94, 25.98], [-7.25, 7.18, 43.73], [-8.84, 8.73, 42.25], [-6.4, 8.84, 40.88], [-9.73, 6.82, 40.56], [-8.34, 4.86, 39.17], [-7.88, 10.76, 37.8], [-7.4, 6.84, 37.52], [-8.81, 8.79, 36.14], [-6.43, 8.78, 34.76], [-9.74, 6.83, 34.48], [-8.34, 4.87, 33.11], [-7.88, 10.76, 31.73], [-7.4, 6.84, 31.46], [-8.77, 8.78, 30.2], [-6.33, 9.05, 29.02], [-10.39, 6.2, 26.61], [-5.64, 10.18, 26.61], [-7.5, 8.18, 25.99]], "relaxed_positions_A": [[-7.09, 8.7, 6.67], [-7.09, 6.91, 7.16], [-8.5, 9.67, 7.23], [-7.09, 10.97, 7.58], [-8.5, 9.42, 9.07], [-8.5, 7.63, 9.54], [-7.09, 10.59, 9.51], [-8.5, 11.73, 10.02], [-7.09, 10.14, 11.36], [-7.09, 8.35, 11.87], [-8.5, 11.29, 11.87], [-7.09, 6.56, 12.39], [-8.5, 10.82, 13.71], [-8.5, 9.03, 14.23], [-7.09, 6.09, 14.23], [-8.5, 7.24, 14.75], [-9.92, 5.62, 16.07], [-7.09, 9.71, 16.59], [-8.5, 6.77, 16.59], [-7.09, 7.92, 17.11], [-8.5, 6.3, 18.43], [-8.5, 10.4, 18.95], [-7.09, 7.45, 18.95], [-8.5, 8.61, 19.47], [-7.08, 6.98, 20.81], [-9.91, 5.19, 21.32], [-8.49, 8.13, 21.31], [-7.09, 9.29, 21.87], [-8.56, 7.7, 23.18], [-8.52, 5.87, 23.61], [-7.12, 8.89, 23.76], [-8.61, 10.03, 24.12], [-4.25, 8.7, 6.67], [-4.25, 6.91, 7.16], [-5.67, 9.67, 7.23], [-7.09, 5.09, 7.58], [-5.67, 9.42, 9.07], [-5.67, 7.63, 9.54], [-7.09, 4.71, 9.51], [-8.5, 5.85, 10.02], [-7.09, 4.25, 11.36], [-4.25, 8.35, 11.87], [-8.5, 5.41, 11.87], [-4.25, 6.56, 12.39], [-8.5, 4.94, 13.71], [-5.67, 9.03, 14.23], [-4.25, 6.09, 14.23], [-5.67, 7.24, 14.75], [-7.09, 5.62, 16.07], [-7.09, 3.83, 16.59], [-5.67, 6.77, 16.59], [-4.25, 7.92, 17.11], [-5.67, 6.3, 18.43], [-8.5, 4.51, 18.95], [-4.25, 7.45, 18.95], [-5.67, 8.61, 19.49], [-4.26, 7.01, 20.81], [-7.08, 5.2, 21.36], [-5.67, 8.14, 21.37], [-4.25, 9.29, 21.88], [-5.68, 7.68, 23.26], [-5.63, 5.85, 23.71], [-4.22, 8.88, 23.75], [-5.67, 9.99, 24.26], [-4.25, 2.82, 6.67], [-1.42, 6.91, 7.16], [-5.67, 3.79, 7.23], [-4.25, 5.09, 7.58], [-5.67, 3.54, 9.07], [-2.83, 7.63, 9.54], [-4.25, 4.71, 9.51], [-5.67, 5.85, 10.02], [-4.25, 4.25, 11.36], [-4.25, 2.47, 11.87], [-5.67, 5.41, 11.87], [-1.42, 6.56, 12.39], [-5.67, 4.94, 13.71], [-5.67, 3.15, 14.23], [-1.42, 6.09, 14.23], [-2.83, 7.24, 14.75], [-4.25, 5.62, 16.07], [-4.25, 3.83, 16.59], [-2.83, 6.77, 16.59], [-1.42, 7.92, 17.11], [-2.83, 6.3, 18.43], [-5.67, 4.51, 18.95], [-1.42, 7.45, 18.95], [-2.84, 8.61, 19.47], [-1.42, 7.01, 20.79], [-4.26, 5.23, 21.29], [-2.85, 8.14, 21.32], [-4.25, 3.44, 21.75], [-2.78, 7.68, 23.2], [-2.81, 5.86, 23.68], [-4.22, 3.09, 23.55], [-5.6, 4.06, 24.26], [-9.92, 8.7, 6.67], [-9.92, 6.91, 7.16], [-0.0, 3.79, 7.23], [1.42, 5.09, 7.58], [-0.0, 3.54, 9.07], [0.0, 1.75, 9.54], [1.42, 4.71, 9.51], [-0.0, 5.85, 10.02], [1.42, 4.25, 11.36], [-9.92, 8.35, 11.87], [0.0, 5.41, 11.87], [-9.92, 6.56, 12.39], [0.0, 4.94, 13.71], [0.0, 3.15, 14.23], [-9.92, 6.09, 14.23], [0.0, 1.36, 14.75], [1.42, 5.62, 16.07], [1.42, 3.83, 16.59], [0.0, 0.89, 16.59], [-9.92, 7.92, 17.11], [0.0, 0.42, 18.43], [0.0, 4.51, 18.95], [-9.92, 7.45, 18.95], [0.0, 2.73, 19.45], [-9.92, 6.98, 20.79], [1.4, 5.22, 21.27], [-0.01, 2.26, 21.27], [1.4, 3.42, 21.72], [-0.02, 1.85, 23.17], [-0.02, 0.01, 23.51], [1.4, 3.06, 23.5], [0.04, 4.04, 24.26], [-1.42, 2.82, 6.67], [-1.42, 1.03, 7.16], [-2.83, 3.79, 7.23], [-1.42, 5.09, 7.58], [-2.84, 3.54, 9.07], [-2.83, 1.75, 9.54], [-1.42, 4.71, 9.51], [-2.83, 5.85, 10.02], [-1.42, 4.25, 11.36], [-1.42, 2.47, 11.87], [-2.83, 5.41, 11.87], [1.42, 6.56, 12.39], [-2.83, 4.94, 13.71], [-2.83, 3.15, 14.23], [1.42, 6.09, 14.23], [0.0, 7.24, 14.75], [-1.42, 5.62, 16.07], [-1.42, 3.83, 16.59], [0.0, 6.77, 16.59], [-1.42, 2.04, 17.11], [0.0, 6.3, 18.43], [-2.83, 4.51, 18.95], [-1.42, 1.57, 18.95], [-2.83, 2.73, 19.45], [-1.42, 1.12, 20.78], [-1.41, 5.23, 21.29], [-2.83, 2.27, 21.29], [-1.4, 3.45, 21.77], [-2.81, 1.84, 23.13], [-0.04, 5.87, 23.59], [-1.42, 3.11, 23.59], [-2.83, 4.06, 24.21], [0.33, 3.29, 43.72], [-1.27, 4.84, 42.24], [1.17, 4.96, 40.87], [-2.16, 2.93, 40.54], [-0.76, 0.98, 39.16], [-0.31, 6.87, 37.78], [0.17, 2.95, 37.51], [-1.24, 4.9, 36.13], [1.14, 4.9, 34.75], [-2.17, 2.94, 34.47], [-0.77, 0.99, 33.1], [-0.31, 6.87, 31.72], [0.17, 2.95, 31.44], [-1.25, 4.99, 29.99], [1.23, 4.7, 28.71], [-2.19, 3.75, 27.88], [1.48, 4.87, 26.04], [-0.4, 6.86, 26.02], [-3.45, 5.25, 43.72], [-5.05, 6.8, 42.24], [-2.61, 6.92, 40.87], [-5.94, 4.89, 40.54], [-4.54, 2.94, 39.16], [-4.09, 8.83, 37.78], [-3.61, 4.91, 37.51], [-5.02, 6.86, 36.13], [-2.64, 6.86, 34.75], [-5.95, 4.9, 34.47], [-4.55, 2.95, 33.1], [-4.09, 8.83, 31.72], [-3.61, 4.91, 31.44], [-4.99, 6.86, 29.97], [-2.49, 7.29, 28.98], [-6.12, 5.19, 27.97], [-4.58, 3.17, 26.95], [-4.1, 7.91, 26.0], [-7.23, 7.21, 43.72], [-8.83, 8.76, 42.24], [-6.39, 8.88, 40.87], [-9.71, 6.85, 40.54], [-8.32, 4.9, 39.16], [-7.87, 10.79, 37.78], [-7.39, 6.87, 37.51], [-8.79, 8.82, 36.13], [-6.42, 8.82, 34.75], [-9.73, 6.86, 34.47], [-8.32, 4.91, 33.1], [-7.87, 10.79, 31.72], [-7.39, 6.87, 31.44], [-8.76, 8.82, 30.19], [-6.33, 9.07, 29.01], [-10.4, 6.23, 26.56], [-5.65, 10.18, 26.58], [-7.49, 8.16, 25.98]], "largest_force_eV_per_A": 0.045}, "notes_on_the_results": {"warnings": ["CaCl₂'s bare levels, and so the dipole, are those of its partly filled plane, and may be far from a real surface's. So may the line-up, where the crystals hardly bond.", "The joined cell has rearranged, moving an atom of Cl in CaCl₂ by 2.7 Å, and another search could end elsewhere."]}, "run_times": ["structure search with the learned potential PET-MAD and D3 (214 atoms): 473 s on 16 vCPUs (AMD EPYC).", "r²SCAN+rVV10 potentials and edges of a bulk crystal in our DFT code, 2 runs (4 to 6 atoms): 4 to 5 s each on 16 vCPUs (AMD EPYC).", "HSE06 band edges of a bulk crystal in our DFT code, 2 runs (4 to 6 atoms): 6 to 8 s each on 16 vCPUs (AMD EPYC).", "r²SCAN+rVV10 relaxation of a slab in our DFT code, 3 runs (54 to 214 atoms): 77 to 645 s each on 16 vCPUs (Intel Xeon).", "r²SCAN+rVV10 single point of a slab in our DFT code, 3 runs (54 to 214 atoms): 33 to 295 s each on 16 vCPUs (AMD EPYC, Intel Xeon)."]}